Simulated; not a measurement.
{"series": "Wet etching by HF with H₃O⁺, with 3 further water molecules: M(NH₂)₃–NHM(NH₂)₃", "what_changes": "the element M", "about": "These values are gathered from the members' own records, and the series may have further members that aren't given here. A pair of members is compared in the methods that have both. The methods disagree on it if two put it in opposite orders, each by more than any stated margin, and it's otherwise too close to tell if one is within that margin. Signs are counted likewise. A percentage is null where the mean size is within the margin. Agreement between methods doesn't show that they're right.", "quantities": [{"quantity": "the free-energy barrier at 25 °C, in kJ/mol, as the largest rise from the separate reactants, their complex or an intermediate", "methods_and_checks": ["Each cluster is a free molecule, whose name gives the bond that breaks after a dash, or as atoms 1 and 2 of its SMILES, and one step's rate isn't a film's etch rate. The functionals' values are def2-TZVPD single points by PySCF 2.15.1, in SMD water unless another continuum is named, on B3LYP-D4's structures, which a learned potential proposed, and with B3LYP-D4's vibrations. Any CCSD(T) is Psi4 1.11's DLPNO, with MP2's correction to the basis limit and ωB97M-V's solvation. The separate reactants are the cluster alone, and the etchant with its waters, each at 1 mol/L but for water, which is pure. Every method's barrier is along the path whose top is the lowest found by ωB97M-V, though it may start from a minimum beside that path, and every method's highest free energy is on that same path, which needn't be the lowest by the other methods. These calculations missed their check against measurements. ωB97M-V's barriers are 13 kJ/mol (17%) off on average for molecules in water, and order 49 of 53 clearly different pairs rightly, but its differences are about as far off as the measured ones are large. Against films' etch rates it's 27 kJ/mol (30%) off for Si, Ge and their compounds, and 44 (54%) too low for metals' oxides. It orders only 24 of 35 clear pairs of films rightly, and wrongly makes nitride faster than silica in dilute HF, and Ge slower than Si in H₂O₂.", "The etchant's parts start together, and the cost of bringing them together from a dilute bath is left out.", {"for": ["Ti(NH₂)₃–NHTi(NH₂)₃", "Hf(NH₂)₃–NHHf(NH₂)₃"], "about": "A metal starts with at most four neighbours here, fewer than it has in many solids, and so may react far more easily than its film. Its levels include its uptake of water, which is taken to be fast, so they aren't like for like with a nonmetal's. It can take up only the case's own few waters, which it shares with any second metal, so it may still have too few."}]}, {"quantity": "the path's highest free energy above the separate reactants at 25 °C, in kJ/mol", "methods_and_checks": ["Each cluster is a free molecule, whose name gives the bond that breaks after a dash, or as atoms 1 and 2 of its SMILES, and one step's rate isn't a film's etch rate. The functionals' values are def2-TZVPD single points by PySCF 2.15.1, in SMD water unless another continuum is named, on B3LYP-D4's structures, which a learned potential proposed, and with B3LYP-D4's vibrations. Any CCSD(T) is Psi4 1.11's DLPNO, with MP2's correction to the basis limit and ωB97M-V's solvation. The separate reactants are the cluster alone, and the etchant with its waters, each at 1 mol/L but for water, which is pure. Every method's barrier is along the path whose top is the lowest found by ωB97M-V, though it may start from a minimum beside that path, and every method's highest free energy is on that same path, which needn't be the lowest by the other methods. These calculations missed their check against measurements. ωB97M-V's barriers are 13 kJ/mol (17%) off on average for molecules in water, and order 49 of 53 clearly different pairs rightly, but its differences are about as far off as the measured ones are large. Against films' etch rates it's 27 kJ/mol (30%) off for Si, Ge and their compounds, and 44 (54%) too low for metals' oxides. It orders only 24 of 35 clear pairs of films rightly, and wrongly makes nitride faster than silica in dilute HF, and Ge slower than Si in H₂O₂.", "The etchant's parts start together, and the cost of bringing them together from a dilute bath is left out.", {"for": ["Ti(NH₂)₃–NHTi(NH₂)₃", "Hf(NH₂)₃–NHHf(NH₂)₃"], "about": "A metal starts with at most four neighbours here, fewer than it has in many solids, and so may react far more easily than its film. Its levels include its uptake of water, which is taken to be fast, so they aren't like for like with a nonmetal's. It can take up only the case's own few waters, which it shares with any second metal, so it may still have too few."}], "members": [{"member": "Si(NH₂)₃–NHSi(NH₂)₃", "ωB97M-V": -61.0, "PBE0-D3(BJ)": -58.0, "r²SCAN-D4": -59.6, "LC-ωPBE-D3(BJ)": -61.1, "ωB97M-V in C-PCM": -65.4}, {"member": "Ti(NH₂)₃–NHTi(NH₂)₃", "ωB97M-V": -502.2, "PBE0-D3(BJ)": -479.1, "r²SCAN-D4": -486.1, "LC-ωPBE-D3(BJ)": -542.3, "ωB97M-V in C-PCM": -494.9}, {"member": "Hf(NH₂)₃–NHHf(NH₂)₃", "ωB97M-V": -572.6, "PBE0-D3(BJ)": -540.5, "r²SCAN-D4": -562.8, "LC-ωPBE-D3(BJ)": -599.4, "ωB97M-V in C-PCM": -578.1}], "agreement": {"margin": 4.0, "all methods": {"on_each_member's_sign": {"agree": 3, "disagree": 0}, "on_each_pair's_order": {"agree": 3, "disagree": 0}}, "PBE0-D3(BJ) against ωB97M-V": {"on_each_member's_sign": {"agree": 3, "disagree": 0}, "on_each_pair's_order": {"agree": 3, "disagree": 0}, "mean_difference": 19.4, "mean_absolute_difference_as_percent_of_the_mean_size": 5.1, "mean_absolute_difference_in_changes_between_members_as_percent_of_their_mean_size": 5.7}, "r²SCAN-D4 against ωB97M-V": {"on_each_member's_sign": {"agree": 3, "disagree": 0}, "on_each_pair's_order": {"agree": 3, "disagree": 0}, "mean_difference": 9.1, "mean_absolute_difference_as_percent_of_the_mean_size": 2.4, "mean_absolute_difference_in_changes_between_members_as_percent_of_their_mean_size": 2.9}, "LC-ωPBE-D3(BJ) against ωB97M-V": {"on_each_member's_sign": {"agree": 3, "disagree": 0}, "on_each_pair's_order": {"agree": 3, "disagree": 0}, "mean_difference": -22.3, "mean_absolute_difference_as_percent_of_the_mean_size": 5.9, "mean_absolute_difference_in_changes_between_members_as_percent_of_their_mean_size": 7.8}, "ωB97M-V in C-PCM against ωB97M-V": {"on_each_member's_sign": {"agree": 3, "disagree": 0}, "on_each_pair's_order": {"agree": 3, "disagree": 0}, "mean_difference": -0.867, "mean_absolute_difference_as_percent_of_the_mean_size": 1.5, "mean_absolute_difference_in_changes_between_members_as_percent_of_their_mean_size": 2.5}}}]}